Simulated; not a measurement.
{"series": "Local modes of C_Si–v_Si in silicon, by charge", "what_changes": "the charge", "about": "These values are gathered from the members' own records, and the series may have further members that aren't given here. A pair of members is compared in the methods that have both. The methods disagree on it if two put it in opposite orders, each by more than any stated margin, and it's otherwise too close to tell if one is within that margin. Signs are counted likewise. A percentage is null where the mean size is within the margin. Agreement between methods doesn't show that they're right.", "quantities": [{"quantity": "the harmonic wavenumber of the highest local vibrational mode of the defect's light atoms and their neighbours, in cm⁻¹", "methods_and_checks": ["Plane-wave PAW DFT in VASP, by finite displacements, in cells of 64 to 224 sites. Each method relaxes the defect itself, on one fixed lattice. A mode counts as local only outside the host's phonon bands, so a defect with none may still vibrate faster than one whose mode lies in a gap between them. Another method's value is for the mode that is highest in r²SCAN, though it may not be that method's own highest. It's r²SCAN's value times their ratio, which may be from a smaller cell or fewer k-points. A small v is a vacancy. For modes of heavier atoms, r²SCAN passed a check against 45 measured lines in semiconductors, with none in an oxide. It found no mode for one. Its harmonic values of the rest were 2.0% off on average and 9% at worst, and its changes between defects in one host were 8% off, with the right sign in 269 of the 270 that were over 3%. HSE06 was about 2% off, and PBEsol and RPBE 3 to 4% too low."], "members": [{"member": "-2", "note": "In r²SCAN it lies 51% above the host's phonon bands. The light atom with the largest share is C (81%), which is nearest to Si at 1.86 Å and Si at 1.86 Å. Its spin is undecided.", "r²SCAN": 784.0, "HSE06": 798.0, "PBEsol": 785.0, "RPBE": 776.0}, {"member": "-1", "note": "In r²SCAN it lies 51% above the host's phonon bands. The light atom with the largest share is C (81%), which is nearest to Si at 1.86 Å and Si at 1.86 Å.", "r²SCAN": 785.0, "HSE06": 803.0}, {"member": "+1", "note": "In r²SCAN it lies 38% above the host's phonon bands. The light atom with the largest share is C (80%), which is nearest to Si at 1.91 Å and Si at 1.91 Å.", "r²SCAN": 719.0, "HSE06": 728.0, "PBEsol": 729.0, "RPBE": 716.0}], "agreement": {"margin": 10.0, "all methods": {"on_each_member's_sign": {"agree": 3, "disagree": 0}, "on_each_pair's_order": {"agree": 2, "disagree": 0, "too_close_to_tell": 1}}, "HSE06 against r²SCAN": {"on_each_member's_sign": {"agree": 3, "disagree": 0}, "on_each_pair's_order": {"agree": 2, "disagree": 0, "too_close_to_tell": 1}, "mean_difference": 13.7, "mean_absolute_difference_as_percent_of_the_mean_size": 1.8, "mean_absolute_difference_in_changes_between_members_as_percent_of_their_mean_size": 13.6}, "PBEsol against r²SCAN": {"on_each_member's_sign": {"agree": 2, "disagree": 0}, "on_each_pair's_order": {"agree": 1, "disagree": 0}, "mean_difference": 5.5, "mean_absolute_difference_as_percent_of_the_mean_size": 0.7, "mean_absolute_difference_in_changes_between_members_as_percent_of_their_mean_size": 13.8}, "RPBE against r²SCAN": {"on_each_member's_sign": {"agree": 2, "disagree": 0}, "on_each_pair's_order": {"agree": 1, "disagree": 0}, "mean_difference": -5.5, "mean_absolute_difference_as_percent_of_the_mean_size": 0.7, "mean_absolute_difference_in_changes_between_members_as_percent_of_their_mean_size": 7.7}}}]}